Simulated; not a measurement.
{"series": "Adsorption of trimethylsilyl compounds, Me3SiX, on β-Si₃N₄(0001) with 6.0 OH and 6.0 NH per nm²", "what_changes": "the group X", "about": "These values are gathered from the members' own records, and the series may have further members that aren't given here. A pair of members is compared in the methods that have both. The methods disagree on it if two put it in opposite orders, each by more than any stated margin, and it's otherwise too close to tell if one is within that margin. Signs are counted likewise. A percentage is null where the mean size is within the margin. Agreement between methods doesn't show that they're right.", "quantities": [{"quantity": "adsorption energy, in eV", "methods_and_checks": ["Plane-wave PAW DFT, with one adsorbate in a periodic slab's cell. A learned potential proposed the poses, r²SCAN+rVV10 relaxed the best, and the other functionals took its lowest structure, which they relaxed again on metals and left as it was elsewhere, so another form may be lower in them. Each value is for the lowest structure found in which the adsorbate stays whole, counted from the clean slab and the free adsorbate, and is negative for binding. A member that reacted in every start, or in effect in its lowest structure, is missing. Reactions weren't searched for and no barrier was calculated, so a member with no remark on a lower product may be only metastable too. Members can also differ in their cell, as each one's coverage shows, and unlike surfaces in their slab's thickness and in how fully they're ended."], "members": [{"member": "SiHMe3", "note": "0.7 per nm²; no bond to the surface; counted from a metastable form of the clean slab; its class is unchecked against measurements", "r²SCAN+rVV10": -0.58, "rev-vdW-DF2": -0.49, "RPBE-D3": -0.56, "HSE06-D3": -0.64, "ωB97M-V": -0.64}, {"member": "SiMe4", "note": "0.7 per nm²; no bond to the surface; counted from a metastable form of the clean slab; its class is unchecked against measurements", "r²SCAN+rVV10": -0.38, "rev-vdW-DF2": -0.31, "RPBE-D3": -0.38, "HSE06-D3": -0.43, "ωB97M-V": -0.42}, {"member": "SiMe3Cl", "note": "0.7 per nm²; hydrogen-bonded; counted from a metastable form of the clean slab; its class is unchecked against measurements", "r²SCAN+rVV10": -0.46, "rev-vdW-DF2": -0.4, "RPBE-D3": -0.41, "HSE06-D3": -0.51, "ωB97M-V": -0.51}, {"member": "SiMe3(NMe2)", "note": "0.7 per nm²; hydrogen-bonded; counted from a metastable form of the clean slab; its class is unchecked against measurements", "r²SCAN+rVV10": -0.94, "rev-vdW-DF2": -0.92, "RPBE-D3": -0.9, "HSE06-D3": -0.99, "ωB97M-V": -0.9}, {"member": "SiMe3(NHSiMe3)", "note": "0.7 per nm²; hydrogen-bonded; counted from a metastable form of the clean slab; its class is unchecked against measurements", "r²SCAN+rVV10": -0.86, "rev-vdW-DF2": -0.77, "RPBE-D3": -0.82, "HSE06-D3": -0.94, "ωB97M-V": -0.89}], "agreement": {"margin": 0.05, "all methods": {"on_each_member's_sign": {"agree": 5, "disagree": 0}, "on_each_pair's_order": {"agree": 8, "disagree": 0, "too_close_to_tell": 2}}, "rev-vdW-DF2 against r²SCAN+rVV10": {"on_each_member's_sign": {"agree": 5, "disagree": 0}, "on_each_pair's_order": {"agree": 10, "disagree": 0}, "mean_difference": 0.066, "mean_absolute_difference_as_percent_of_the_mean_size": 10.2, "mean_absolute_difference_in_changes_between_members_as_percent_of_their_mean_size": 11.2}, "RPBE-D3 against r²SCAN+rVV10": {"on_each_member's_sign": {"agree": 5, "disagree": 0}, "on_each_pair's_order": {"agree": 9, "disagree": 0, "too_close_to_tell": 1}, "mean_difference": 0.03, "mean_absolute_difference_as_percent_of_the_mean_size": 4.7, "mean_absolute_difference_in_changes_between_members_as_percent_of_their_mean_size": 7.9}, "HSE06-D3 against r²SCAN+rVV10": {"on_each_member's_sign": {"agree": 5, "disagree": 0}, "on_each_pair's_order": {"agree": 9, "disagree": 0, "too_close_to_tell": 1}, "mean_difference": -0.058, "mean_absolute_difference_as_percent_of_the_mean_size": 9.0, "mean_absolute_difference_in_changes_between_members_as_percent_of_their_mean_size": 4.6}, "ωB97M-V against r²SCAN+rVV10": {"on_each_member's_sign": {"agree": 5, "disagree": 0}, "on_each_pair's_order": {"agree": 9, "disagree": 0, "too_close_to_tell": 1}, "mean_difference": -0.028, "mean_absolute_difference_as_percent_of_the_mean_size": 6.8, "mean_absolute_difference_in_changes_between_members_as_percent_of_their_mean_size": 14.5}}}]}